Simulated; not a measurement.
{"formula": "V7Te12", "space_group": "C2/m", "property": "orbital make-up of the electronic states", "method": {"name": "r²SCAN+rVV10, with Löwdin's projections of the states", "program": "our DFT code", "known_error": "In our tests on 61 crystals, our DFT code and VASP agreed within 0.05 eV on a centre and 1 point on a share nine times in ten, but another choice of orbitals often changes a share by 10 to 60% of itself, and typically moves a centre by 0.1 eV, or by 0.3 for an early metal's d and 0.7 for a metal's p."}, "notes": ["Our DFT code projects the states on free atoms' orbitals, made orthogonal by Löwdin's method, and our own script averages over energy, so counts and shares are approximate.", "A shell's centre is the mean energy of the middle 80% of its filled states, over all its element's atoms, and its marks are the means around their 10% and 90% points. Its count includes its share of the bonds, so a formally empty shell has one too.", "Energies are from the Fermi level, and states are counted down to −17 eV. A shell may have gaps between its marks, so its centre is a mean and needn't be a level. Weight in a distant band can pull a mark far out, and the centre too.", "Densities of states are of both spins, and are converged to about 5%, except beside narrow peaks and in dips. Those at the Fermi level are averaged over about 0.1 eV, so beside a steep edge they take in its tail.", "The rest of the states lies in shells that aren't named, such as most elements' outer s, or in no orbital, as between the atoms. Most metals' empty p shells aren't projected on, so their neighbours' counts and shares take in part of that weight.", "These states are calculated without spin–orbit coupling, which would split Te 5p.", "The remaining notes are on the crystal's structure and ground state.", "r²SCAN+rVV10 can give a metal moments that are too large, or that the real one lacks, and can choose the wrong order.", "r²SCAN's large moments on V made several metals' volumes over 5% too large in our tests."], "values": {"filled_shells": {"V 3d": {"electrons_per_atom": 3.9, "centre_eV": -1.62, "lower_mark_eV": -4.4, "upper_mark_eV": -0.4}, "Te 5s": {"electrons_per_atom": 1.8, "centre_eV": -11.28, "lower_mark_eV": -12.4, "upper_mark_eV": -8.2}, "Te 5p": {"electrons_per_atom": 4.3, "centre_eV": -2.94, "lower_mark_eV": -5.1, "upper_mark_eV": -1.0}}, "states_at_the_fermi_level_per_eV_per_atom": 0.25, "mean_states_per_eV_per_atom_in_ranges_from_the_fermi_level": {"−1.5 to 0 eV": 0.95, "−0.3 to 0 eV": 0.48, "0 to 0.3 eV": 0.23, "0 to 1.5 eV": 0.54}, "shares_at_the_fermi_level_percent": {"V 3d": 65, "Te 5p": 30, "Te 5s": 1, "the rest": 4}, "states_at_the_fermi_level_per_eV_per_atom_of_its_element": {"V 3d": 0.44, "Te 5s": 0.005, "Te 5p": 0.12}}, "structure": {"cell": {"a": 6.421, "b": 11.189, "c": 13.471, "beta": 99.21}, "sites": [["V", "2a", 0, 0, 0], ["V", "4i", 0.0785, 0, 0.2471], ["V", "8j", 0.0811, 0.3373, 0.249], ["Te", "4i", 0.2063, 0, 0.6233], ["Te", "4i", 0.2985, 0, 0.8798], ["Te", "8j", 0.2035, 0.1695, 0.1227], ["Te", "8j", 0.2139, 0.3338, 0.6251]], "relaxed_in": "r²SCAN+rVV10", "starting_structure": "a guess, made by putting other elements into a known structure and scaling its cell"}, "ground_state": {"method": "r²SCAN+rVV10", "program": "our DFT code", "energy_above_hull_meV_per_atom": 135, "magnetic_order": "antiferromagnetic"}, "notes_on_the_results": {"notes": ["Within 1.5 eV of the Fermi level the density of states, per eV and atom and averaged over about 0.1 eV, is highest (1.25) at −1.25 eV. It stays above half of that from −2.78 to −0.38 eV, which reaches beyond those 1.5 eV. Within 1.5 eV of the Fermi level it is lowest (0.23) at +0.10 eV."]}, "run_times": {"this_property": ["Our DFT code, r²SCAN+rVV10 single point with density of states (38 atoms, 72 k-points, 330-point k-mesh for the density of states, spin-polarised): 9.0 min on 16 vCPUs (AMD EPYC)."]}}